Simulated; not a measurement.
{"formula": "La3Al2Si2", "space_group": "Immm", "property": "a calculation that gave no result", "of": {"calculation": "magnetocrystalline anisotropy", "settings": {"functional": "r2SCAN", "self-consistent": false}}, "method": {"name": "magnetocrystalline anisotropy, for the crystal as relaxed in r²SCAN", "program": "dft"}, "notes": ["The remaining notes are on the crystal's structure and ground state.", "r²SCAN can give a metal moments that are too large, or that the real one lacks, and can choose the wrong order."], "caution": "The crystal's structure or ground state is in some doubt; see the notes after the results.", "structure": {"cell": {"a": 4.149, "b": 4.534, "c": 19.208}, "sites": [["La", "2a", 0, 0, 0], ["La", "4j", 0.5, 0, 0.1878], ["Al", "4i", 0, 0, 0.4334], ["Si", "4j", 0.5, 0, 0.3606]], "relaxed_in": "r²SCAN", "starting_structure": "a guess, made by putting other elements into another crystal's structure, and relaxing or resizing it with learned potentials"}, "ground_state": {"method": "r²SCAN", "program": "dft", "energy_above_hull_meV_per_atom": 0, "magnetic_order": "antiferromagnetic"}, "notes_on_the_results": {"notes": ["The anisotropy is not settled, since the spins' response to spin–orbit coupling could not be solved.", "The remaining notes are on the crystal's structure and ground state.", "Learned potentials relaxed some other structures of this formula and put them higher, and DFT didn't calculate them, so one may still be lower."]}, "run_times": {"this_calculation": ["r²SCAN single point with force-theorem magnetic anisotropy, stopped by an error (14 atoms, 100 k-points, spin-polarised): 63 s on 16 vCPUs (AMD EPYC)."]}}